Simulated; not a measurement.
{"material": "Pnma SrHfO₃(001) on P4₂/mnm MnF₂(100)", "family": "junctions of semiconductors and insulators", "design": {"substrate": "MnF2", "film": "SrHfO3", "fit": 1}, "method": "One abrupt interface between two stoichiometric slabs in vacuum, at 0 K, with the film strained to the substrate. Indices are on the axes of each space group's standard setting. Each crystal was relaxed beforehand in r²SCAN+rVV10 in VASP. The learned potential PET-MAD ranked its faces and endings, and with D3 chose the arrangement, and but for magnetic metals and some other magnets set the film's thinning and inner displacements and each slab's far face, which DFT holds as they are. r²SCAN+rVV10 in our DFT code (PAW, 480 eV, dipole correction) relaxed up to 6 Å on each side of the interface, and the same atoms of each slab alone, for up to three pairs of endings. The values are those of the pair with the highest work of separation less the cost of its two cuts, which is the potential's less what the bare slabs gain in DFT. Band edges are those of the unstrained bulk crystals in HSE06, plus any spin–orbit shift from r²SCAN in VASP, lined up by the atoms' potentials in each slab's middle, and followed to the interface along any field there.", "check_against_measurements": {"summary": "The valence offsets were compared with published measurements on 103 pairs, whatever face was measured, and the conduction offsets on 40, many of them derived from measured gaps. They were 0.91 and 0.93 eV off (root mean square). Half of the valence offsets were within 0.38 eV, but 19 missed by over 1 eV, and the worst by 3.9 eV. Sorted afterwards, those with a face that is said to be made neutral by a partly filled plane, or with a warning of a field, did no better than predicting no change, and those with a gap of over 6 eV were about 1.2 eV off. The work and the dipole are unchecked. About a fifth of the library was added after this comparison: most of its magnets, ordered alloys and semimetals, every crystal of over 24 atoms, and those with Pr, Nd or a noble gas.", "properties": {"valence offset": {"bar": "missed, with a mean error in a change of 0.92 eV, against a bar of 0.35 and 1.76 for predicting no change", "least_change_taken_as_resolved": "0.95 eV"}, "conduction offset": {"bar": "missed, with a mean error in a change of 0.70 eV, against a bar of 0.35 and 1.42 for predicting no change", "least_change_taken_as_resolved": "0.95 eV"}}}, "warnings": ["HSE06 can miss a magnet's gap by over 1 eV. It makes those of iron(III)'s and chromium(III)'s oxides too wide, and those of manganese(II)'s compounds too narrow.", "Nothing tests how far the two crystals would react in time, or whether this interface could be grown. Other faces, endings or oxygen contents can give very different values."], "caution": "Some of these results are doubtful; see the notes after them.", "substrate": {"formula": "MnF2", "space_group": "P4_2/mnm", "lattice_lengths_A": [4.835, 4.835, 3.29], "face": "(100)", "cells_in_the_ending": 1, "outer_planes_before_relaxing": "F, Mn at 0.9 Å, F at 1.9 Å, F at 2.4 Å", "on_the_relaxed_bare_face": "each element's outermost atom lies at a depth of 0.0 Å for F and 0.9 Å for Mn", "space_group_note": "The group is that without the spins. The cell was relaxed in a magnetic order of lower symmetry.", "hse06_gap_eV": 4.82, "r2scan_rvv10_gap_without_spin_orbit_coupling_eV": 2.88, "spin_orbit_coupling_included": false, "bare_ionisation_energy_eV": 7.56, "bare_electron_affinity_eV": 2.74}, "film": {"formula": "SrHfO3", "space_group": "Pnma", "lattice_lengths_A": [5.779, 8.146, 5.761], "face": "(001)", "cells_in_the_ending": 1, "outer_planes_before_relaxing": "O₂, O at 0.9 Å, Sr₂Hf₂ at 1.3 Å, O at 1.7 Å", "on_the_relaxed_bare_face": "each element's outermost atom lies at a depth of 0.0 Å for O, 0.7 Å for Sr and 1.0 Å for Hf", "note": "The lattice lengths are the unstrained crystal's, and the bare levels the strained film's.", "hse06_gap_eV": 5.74, "r2scan_rvv10_gap_without_spin_orbit_coupling_eV": 4.77, "spin_orbit_coupling_included": true, "bare_ionisation_energy_eV": 7.12, "bare_electron_affinity_eV": 1.37}, "fit": "1 cell of SrHfO₃(001) on 3 of MnF₂(100), with [100] along [01-1], in 47.7 Å² and 142 atoms; the film is strained by +2.6% and −1.2% in the plane and −0.5% along its normal", "values": {"valence_offset_eV": -0.99, "conduction_offset_eV": -0.06, "work_of_separation_J_per_m2": 1.87, "shortest_distance_across_A": 1.96, "interface_dipole_eV": -1.43, "alignment": "between types I and II, as the two conduction edges are nearly level"}, "standard_errors": {}, "definitions": {"valence_offset_eV": "The film's valence edge less the substrate's.", "conduction_offset_eV": "The film's conduction edge less the substrate's.", "work_of_separation_J_per_m2": "The energy to part the interface into two relaxed slabs, with the film still strained.", "shortest_distance_across_A": "The shortest distance between an atom of the substrate and one of the film.", "interface_dipole_eV": "How far joining raises the film's levels against the substrate's, from where a common vacuum level puts them."}, "search": ["the learned potential PET-MAD, with D3's dispersion, relaxed 32 placings of 2 pairs of endings, and has a work of separation of 1.40 J/m² for this one", "MnF₂ ends, before relaxing and in one cell of its face, in F, Mn at 0.9 Å, F at 1.9 Å, F at 2.4 Å", "SrHfO₃ ends, before relaxing and in one cell of its face, in O₂, O at 0.9 Å, Sr₂Hf₂ at 1.3 Å, O at 1.7 Å", "the potential has no spin, and was given Zn in place of Mn", "in the search, magnetic MnF₂ kept its bulk's structure throughout"], "other_endings": ["in the same DFT with SrHfO₃ ending in O, O at 0.4 Å, O at 1.2 Å, Sr₂Hf₂ at 1.6 Å (the cut goes through a plane of O₂, and leaves it partly filled, with O), which ranks 0.25 J/m² behind: valence offset −0.99 eV, conduction offset −0.07 eV, dipole −1.18 eV and work of separation 1.74 J/m², with a bare ionisation energy of 7.37 eV for SrHfO₃ and O–Mn nearest across (its joined cell's furthest atom, of F, moved 1.06 Å; less sure, for the start of a reaction or of mixing)"], "bonding": "shortest distance across 1.96 Å (O–Mn, the film's atom first); contacts within 1.17 times their covalent radii and 0.7 Å of both atoms' shortest: O–Mn 6.3 per nm² at 1.96–2.28 Å, Hf–F 4.2 per nm² at 2.09–2.13 Å, Sr–F 6.3 per nm² at 2.29–2.73 Å", "magnetism": ["bulk MnF₂ is antiferromagnetic, with 4.6 µB on Mn, which came lowest from 7 collinear starts in VASP's r²SCAN before it was relaxed, by 15 meV for each magnetic atom; longer and non-collinear orders weren't tried, and the real crystal's may differ", "in our DFT code's spheres, which differ from VASP's, its magnetic atoms nearest the interface have 4.0 to 4.2 µB on Mn, against 4.1 µB on Mn at the bare face; inside the slab they have 4.2 µB on Mn", "MnF₂'s cells are counted as magnetic ones, and its slab's moments needn't cancel", "with spins started as in the bulk, the joined cell has 0.0 µB, and its parts 0.0"], "moments_of_the_structures_atoms_bohr_magnetons": [-0.07, -4.18, -0.02, 0.02, 4.2, 0.03, -0.03, -4.2, -0.03, 0.03, 4.2, 0.03, -0.03, -4.2, -0.03, 0.03, 4.2, 0.03, -0.03, -4.21, -0.02, 0.04, 4.17, 0.07, -0.07, -4.18, -0.02, 0.02, 4.2, 0.03, -0.03, -4.2, -0.03, 0.03, 4.2, 0.03, -0.03, -4.2, -0.03, 0.03, 4.2, 0.03, -0.03, -4.16, -0.02, 0.02, 4.13, 0.03, -0.07, -4.18, -0.02, 0.02, 4.2, 0.03, -0.03, -4.2, -0.03, 0.03, 4.2, 0.03, -0.03, -4.2, -0.03, 0.03, 4.19, 0.03, -0.03, -4.2, -0.04, 0.05, 3.98, 0.04, -0.0, -0.0, 0.0, -0.0, -0.0, -0.0, -0.0, 0.0, 0.0, 0.0, 0.0, 0.0, 0.0, -0.0, -0.0, -0.0, -0.0, 0.0, 0.0, 0.0, 0.0, 0.0, 0.0, -0.0, -0.0, -0.0, -0.0, 0.0, 0.0, 0.0, 0.0, 0.0, 0.0, -0.0, 0.0, 0.0, -0.0, 0.0, 0.0, 0.0, 0.0, 0.0, 0.0, 0.0, 0.0, 0.0, 0.0, 0.0, 0.0, 0.0, 0.0, 0.0, 0.0, 0.0, 0.0, 0.0, 0.0, 0.0, 0.0, 0.0, 0.0, 0.0, 0.0, 0.0, 0.0, 0.01, 0.0, 0.03, 0.06, 0.04], "structure": {"cell_A": [[3.29, 4.835, 0.0], [-6.579, 4.835, 0.0], [0.0, 0.0, 53.76]], "symbols": "F Mn F F Mn F F Mn F F Mn F F Mn F F Mn F F Mn F F Mn F F Mn F F Mn F F Mn F F Mn F F Mn F F Mn F F Mn F F Mn F F Mn F F Mn F F Mn F F Mn F F Mn F F Mn F F Mn F F Mn F O O O Sr Hf Hf Sr O O O O O O Sr Hf Hf Sr O O O O O O Sr Hf Hf Sr O O O O O O Sr Hf Hf Sr O O O O O O Sr Hf Hf Sr O O O O O O Sr Hf Hf Sr O O O O O O Sr Hf Hf Sr O O O", "substrate_atoms": 72, "positions_from_the_learned_potential_A": [[-3.29, 6.31, 7.45], [-1.64, 7.25, 8.4], [-3.29, 8.2, 9.35], [-1.64, 5.78, 9.87], [-3.29, 9.67, 10.81], [-4.93, 3.89, 11.76], [-3.29, 6.31, 12.28], [-1.64, 7.25, 13.23], [-3.29, 8.2, 14.18], [-1.64, 5.78, 14.7], [-3.29, 9.67, 15.65], [-4.93, 3.89, 16.6], [-3.29, 6.31, 17.12], [-1.64, 7.25, 18.07], [-3.29, 8.2, 19.02], [-1.64, 5.78, 19.54], [0.0, 0.0, 20.49], [-4.93, 3.89, 21.43], [-3.29, 6.31, 21.96], [-1.64, 7.25, 22.9], [-3.29, 8.2, 23.85], [-1.64, 5.78, 24.37], [-3.29, 4.84, 25.32], [-4.93, 3.89, 26.27], [-0.0, 1.47, 7.45], [1.64, 2.42, 8.4], [0.0, 3.37, 9.35], [-4.93, 5.78, 9.87], [-0.0, 4.84, 10.81], [1.64, 3.89, 11.76], [-0.0, 1.47, 12.28], [1.64, 2.42, 13.23], [0.0, 3.37, 14.18], [-4.93, 5.78, 14.7], [-0.0, 4.84, 15.65], [1.64, 3.89, 16.6], [-0.0, 1.47, 17.12], [1.64, 2.42, 18.07], [0.0, 3.37, 19.02], [-4.93, 5.78, 19.54], [-0.0, 4.84, 20.49], [1.64, 3.89, 21.43], [0.0, 1.47, 21.96], [1.64, 2.42, 22.9], [-0.0, 3.37, 23.85], [-4.93, 5.78, 24.37], [0.0, 0.0, 25.32], [1.64, 3.89, 26.27], [0.0, 6.31, 7.45], [-1.64, 2.42, 8.4], [-3.29, 3.37, 9.35], [1.64, 5.78, 9.87], [-3.29, 4.84, 10.81], [-1.64, 3.89, 11.76], [0.0, 6.31, 12.28], [-1.64, 2.42, 13.23], [-3.29, 3.37, 14.18], [1.64, 5.78, 14.7], [-3.29, 4.84, 15.65], [-1.64, 3.89, 16.6], [0.0, 6.31, 17.12], [-1.64, 2.42, 18.07], [-3.29, 3.37, 19.02], [1.64, 5.78, 19.54], [-3.29, 4.84, 20.49], [-1.64, 3.89, 21.43], [0.0, 6.31, 21.96], [-1.64, 2.42, 22.9], [-3.29, 3.37, 23.85], [1.64, 5.78, 24.37], [-0.0, 4.84, 25.32], [-1.64, 3.89, 26.27], [1.01, 1.74, 46.31], [-2.36, 4.2, 46.31], [0.55, 4.71, 45.77], [-4.63, 4.43, 45.47], [-1.32, 5.51, 45.36], [1.9, 3.15, 45.35], [-1.31, 2.02, 45.6], [-2.77, 7.09, 45.36], [2.88, 4.83, 44.21], [-0.14, 7.04, 44.2], [1.24, 2.52, 43.62], [-1.65, 4.64, 43.64], [-4.4, 4.67, 42.95], [0.56, 4.69, 42.54], [-2.88, 3.3, 42.57], [0.43, 0.87, 42.56], [-2.93, 6.81, 42.51], [-1.27, 2.02, 42.19], [-3.54, 9.03, 41.3], [-0.72, 6.99, 41.27], [-5.18, 6.62, 40.92], [-2.37, 4.57, 40.94], [0.39, 4.46, 40.07], [-4.59, 4.4, 39.71], [-1.21, 5.74, 39.67], [2.08, 3.32, 39.67], [-1.12, 2.24, 39.64], [-2.8, 7.03, 39.28], [2.77, 4.86, 38.43], [-0.05, 6.91, 38.4], [1.12, 2.44, 38.05], [-1.69, 4.49, 38.08], [-4.44, 4.61, 37.2], [0.53, 4.66, 36.85], [-2.85, 3.32, 36.81], [0.44, 0.9, 36.81], [-2.94, 6.82, 36.77], [-1.26, 2.04, 36.41], [-3.54, 9.03, 35.57], [-0.72, 6.99, 35.54], [-5.18, 6.62, 35.18], [-2.37, 4.57, 35.21], [0.39, 4.46, 34.34], [-4.59, 4.4, 33.98], [-1.21, 5.74, 33.94], [2.08, 3.32, 33.94], [-1.12, 2.24, 33.9], [-2.8, 7.03, 33.55], [2.77, 4.86, 32.7], [-0.05, 6.91, 32.67], [1.07, 2.44, 32.4], [-1.68, 4.48, 32.33], [-4.4, 4.62, 31.45], [0.55, 4.59, 31.08], [-2.82, 3.32, 31.06], [0.44, 0.97, 31.07], [-2.92, 6.84, 31.03], [-1.31, 1.96, 30.67], [-3.44, 9.02, 29.9], [-0.71, 7.04, 29.66], [-5.11, 6.81, 29.63], [-2.26, 4.44, 29.43], [0.39, 4.35, 28.65], [-4.55, 4.71, 28.42], [-1.21, 5.8, 28.18], [2.22, 3.55, 28.22], [-1.34, 2.26, 28.06], [-3.06, 6.69, 27.79], [-0.11, 0.38, 27.42], [-0.05, 6.23, 26.73]], "relaxed_positions_A": [[-3.29, 6.31, 7.45], [-1.64, 7.25, 8.4], [-3.29, 8.2, 9.35], [-1.64, 5.78, 9.87], [-3.29, 9.67, 10.81], [-4.93, 3.89, 11.76], [-3.29, 6.31, 12.28], [-1.64, 7.25, 13.23], [-3.29, 8.2, 14.18], [-1.64, 5.78, 14.7], [-3.29, 9.67, 15.65], [-4.93, 3.89, 16.6], [-3.29, 6.31, 17.12], [-1.64, 7.25, 18.07], [-3.29, 8.2, 19.02], [-1.64, 5.78, 19.54], [0.0, 0.0, 20.49], [-4.95, 3.9, 21.44], [-3.31, 6.32, 21.93], [-1.68, 7.27, 22.94], [-3.42, 8.18, 23.75], [-1.79, 5.72, 24.35], [-3.48, 5.04, 25.36], [-5.03, 3.76, 25.87], [0.0, 1.47, 7.45], [1.64, 2.42, 8.4], [0.0, 3.37, 9.35], [-4.93, 5.78, 9.87], [0.0, 4.84, 10.81], [1.64, 3.89, 11.76], [0.0, 1.47, 12.28], [1.64, 2.42, 13.23], [0.0, 3.37, 14.18], [-4.93, 5.78, 14.7], [0.0, 4.84, 15.65], [1.64, 3.89, 16.6], [0.0, 1.47, 17.12], [1.64, 2.42, 18.07], [0.0, 3.37, 19.02], [-4.93, 5.78, 19.54], [0.0, 4.84, 20.49], [1.62, 3.87, 21.4], [-0.13, 1.48, 21.97], [1.55, 2.38, 22.82], [-0.05, 3.38, 23.97], [-5.08, 5.81, 24.29], [-0.18, -0.1, 25.25], [0.18, 1.58, 26.56], [0.0, 6.31, 7.45], [-1.64, 2.42, 8.4], [-3.29, 3.37, 9.35], [1.64, 5.78, 9.87], [-3.29, 4.84, 10.81], [-1.64, 3.89, 11.76], [0.0, 6.31, 12.28], [-1.64, 2.42, 13.23], [-3.29, 3.37, 14.18], [1.64, 5.78, 14.7], [-3.29, 4.84, 15.65], [-1.64, 3.89, 16.6], [0.0, 6.31, 17.12], [-1.64, 2.42, 18.07], [-3.29, 3.37, 19.02], [1.64, 5.78, 19.54], [-3.29, 4.84, 20.49], [-1.64, 3.89, 21.44], [-0.04, 6.3, 21.99], [-1.73, 2.48, 22.97], [-3.35, 3.47, 23.81], [1.48, 5.82, 24.45], [-0.13, 4.84, 25.37], [-2.23, 3.58, 26.46], [0.3, 0.78, 46.15], [-3.07, 3.24, 46.15], [-0.16, 3.75, 45.6], [-5.34, 3.46, 45.3], [-2.03, 4.55, 45.19], [1.19, 2.19, 45.18], [-2.02, 1.06, 45.43], [-3.48, 6.13, 45.2], [2.16, 3.87, 44.05], [-0.86, 6.07, 44.04], [0.53, 1.56, 43.46], [-2.36, 3.68, 43.48], [-5.11, 3.7, 42.78], [-0.15, 3.72, 42.37], [-3.59, 2.34, 42.41], [-0.28, -0.09, 42.4], [-3.64, 5.84, 42.34], [-1.98, 1.06, 42.02], [-4.25, 8.07, 41.13], [-1.43, 6.02, 41.11], [-5.89, 5.65, 40.75], [-3.08, 3.6, 40.78], [-0.32, 3.49, 39.9], [-5.3, 3.44, 39.55], [-1.92, 4.78, 39.51], [1.37, 2.36, 39.51], [-1.83, 1.28, 39.47], [-3.51, 6.06, 39.11], [2.06, 3.9, 38.27], [-0.76, 5.95, 38.24], [0.41, 1.48, 37.89], [-2.4, 3.53, 37.91], [-5.16, 3.64, 37.04], [-0.18, 3.69, 36.68], [-3.56, 2.36, 36.64], [-0.27, -0.06, 36.64], [-3.65, 5.86, 36.61], [-1.97, 1.08, 36.25], [-4.25, 8.07, 35.4], [-1.43, 6.02, 35.37], [-5.89, 5.65, 35.02], [-3.08, 3.6, 35.05], [-0.32, 3.49, 34.17], [-5.3, 3.44, 33.82], [-1.92, 4.78, 33.78], [1.37, 2.36, 33.78], [-1.83, 1.28, 33.74], [-3.51, 6.06, 33.38], [2.06, 3.9, 32.53], [-0.76, 5.95, 32.51], [0.4, 1.48, 32.15], [-2.4, 3.53, 32.19], [-5.15, 3.67, 31.31], [-0.16, 3.7, 30.99], [-3.56, 2.37, 30.92], [-0.27, -0.04, 30.88], [-3.71, 5.87, 30.9], [-2.0, 1.04, 30.52], [-4.19, 8.05, 29.63], [-1.53, 6.06, 29.7], [-5.88, 5.67, 29.28], [-3.06, 3.55, 29.29], [-0.32, 3.47, 28.55], [-5.25, 3.43, 28.13], [-1.84, 4.84, 28.13], [1.42, 2.47, 27.99], [-1.79, 1.38, 28.01], [-3.57, 5.93, 27.46], [-1.3, -0.87, 26.81], [-0.63, 5.88, 26.96]], "largest_force_eV_per_A": 0.068}, "notes_on_the_results": {"warnings": ["The joined cell has rearranged, moving an atom of F in MnF₂ by 2.7 Å, and another search could end elsewhere.", "The crystals have begun to react or mix, and the values include that. These atoms have lost at least half of their shortest bonds to their own crystal, and are bonded to the other: 1 F of MnF₂ (from Mn to Hf)."]}, "run_times": ["structure search with the learned potential PET-MAD and D3 (142 atoms): 275 s on 16 vCPUs (Intel Xeon).", "r²SCAN+rVV10 potentials and edges of a bulk crystal in our DFT code, 2 runs (6 to 20 atoms): 6 to 13 s each on 16 vCPUs (AMD EPYC).", "HSE06 band edges of a bulk crystal in our DFT code (6 atoms): 20 s on 16 vCPUs (Intel Xeon).", "HSE06 band edges of a bulk crystal in our DFT code (20 atoms): 32 s on 60 vCPUs (AMD EPYC).", "r²SCAN+rVV10 relaxation of a slab in our DFT code, 8 runs (70 to 142 atoms): 101 to 3,684 s each on 16 vCPUs (AMD EPYC, Intel Xeon).", "r²SCAN+rVV10 single point of a slab in our DFT code, 2 runs (142 atoms): 309 to 352 s each on 60 vCPUs (AMD EPYC, Intel Xeon).", "r²SCAN+rVV10 single point of a slab in our DFT code, 3 runs (70 to 72 atoms): 62 to 96 s each on 16 vCPUs (AMD EPYC)."]}